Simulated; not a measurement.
{"property": "nucleation of a metal on a surface: a small cluster, flat against heaped", "metal": "Mo", "atoms": 3, "substrate": "bare α-MoO₃(010)", "series": ["Mo clusters on bare α-MoO₃(010), by the number of atoms", "Clusters of 3 atoms on bare α-MoO₃(010), by the metal", "Clusters of 3 Mo atoms, by the substrate"], "slab": "The slab was cut from the bulk crystal, with one double layer of octahedra, of which the lower Mo and two in three of their O are held. Its cell has 72 atoms. The face's indices are those of the setting Pbnm. The slab is one sheet. A metal can give electrons to this oxide's low empty band. Its energies would then depend more on the cell, the k-mesh and any self-trapping, which weren't tested here.", "method": "Plane-wave PAW DFT, with a dipole correction, a 2×2 k-mesh shifted off Γ and 0.03 eV of Gaussian smearing, from which the energies are extrapolated to none. r²SCAN+rVV10 (cutoff 570 eV) chose the structures. PBEsol (510 eV) and rev-vdW-DF2 (510 eV) relaxed those again wherever they give a value, with no wider search. All are on r²SCAN+rVV10's lattice. In the DFT code each final energy had a search for lower electronic states with collinear spins, which doesn't try every magnetic order. There is no spin–orbit, zero-point or thermal term, and no vibrations were calculated. The free atom is in each method's lowest state, which needn't be the real atom's.", "search": "The learned potentials PET-MAD-S v1.6.0 and PET-OMat-S v1.0.0 (with D3) and a third one relaxed 454 random, grown and altered starts, some of them as deep as the lone adatom, and any that split or came within 4.3 Å of its periodic image was dropped. r²SCAN+rVV10 at 450 eV on a 1×1 k-mesh shifted off Γ began to relax 20 of their low structures, and went on with 5, of which 2 had the full settings. A potential also chose some of the relaxations' steps, but every structure here ends on DFT's own forces (at most 0.06 eV/Å, or 0.08 in the other relaxed methods).", "definitions": "A cluster is heaped if an atom sits on top of others, or stands over 1.2 Å above one and clearly further from the slab, so an upright one counts. Any other is called flat, and can be tilted, puckered or even three-dimensional. Either may be a saddle. One under which a bond of the slab has parted counts apart, as reacted. Reactions, alloying and defects weren't searched for. But for their difference, the energies are of the lower of flat and heaped, and a positive binding is a gain.", "known_errors": "This method missed our own marks against measurements. In r²SCAN+rVV10, dimers' binding on metals had a median error of 47% (0.09 eV; always guessing the measured median gives 34%), too strong in 6 of 14, with the right sign in 10 of 11 changes over 0.1 eV. Lone atoms' binding, nearly all on metals, had a median error of 26% (0.53 eV; always guessing the measured median gives 15%), too strong in 21 of 26, with the right sign in 48 of 62 changes over 0.1 eV. Whether the flat cluster of six is the lower gave the observed wetting in 50 of 59 pairs, and wrongly said 'wets' in 9 and 'does not wet' in 0, while guessing that metals alone are wetted gets 50. No nitride, silica or passivated face was among these. A search of twice the effort from another seed, on 25 random pairs of this sort, ended over 0.1 eV lower for 8 of 129 structures and as much higher for 1 (by at most 1.2 eV, or 11% of that one's binding against free atoms). It found 6 forms that the first hadn't, and missed 3. With a denser mesh (and a metal one layer thicker) or a wider sheet, the binding per atom of 12 clusters of four against free atoms moved by at most 0.09 eV (2%). Heaped less flat moved by at most 0.11 eV (10% of its mean size), but for one case whose new search missed the lowest heap, by 2.0 eV.", "doubts": ["Some of these results are doubtful; see the notes after them."], "note": "Its heaped form reaches 2.0 Å deeper than the flat one, into the surface or a hollow of it, and so isn't a mound on top.", "energies_eV": {"heaped less flat, for the whole cluster (positive if flat is lower)": {"r²SCAN+rVV10": -0.32, "PBEsol": -0.32, "rev-vdW-DF2": 0.01}, "binding per atom, against lone adatoms": {"r²SCAN+rVV10": 0.27, "PBEsol": 0.47, "rev-vdW-DF2": 0.38}, "binding of the last atom, against a lone adatom": {"r²SCAN+rVV10": 0.08, "PBEsol": 0.2, "rev-vdW-DF2": -0.09}, "energy per atom over the bulk metal": {"r²SCAN+rVV10": 0.9, "PBEsol": 0.8, "rev-vdW-DF2": 0.95}, "binding per atom, against free atoms": {"r²SCAN+rVV10": 5.09, "PBEsol": 6.32, "rev-vdW-DF2": 5.81}}, "agreement_on_the_sign": {"heaped less flat, for the whole cluster (positive if flat is lower)": "too close to tell, as a value is within 0.05 eV of zero", "binding per atom, against lone adatoms": "all 3 methods agree"}, "structures_in_r²SCAN+rVV10": {"surface_cell_ang": [[11.04, 0.0], [0.0, 11.71]], "flat": {"shape": "planar", "raised_atoms": 0, "distances_between_neighbours_ang": [2.4, 2.4, 2.73], "each_atom's_nearest_in_the_slab_ang": ["O 1.93, O 1.98, O 2.14", "O 2.01, O 2.01", "O 1.93, O 1.98, O 2.13"], "heights_over_the_clean_slab's_highest_atom_but_H_ang": [0.01, 0.22, 0.01], "largest_move_of_a_slab_atom_but_H_ang": 0.47, "bader_charge_e": 3.43, "atoms'_Hirshfeld_moments_muB": [0.0, 0.0, 0.0], "moment_of_the_cell_muB": 0.0, "highest_filled_and_lowest_empty_level_on_the_mesh_from_the_vacuum_eV": [-5.55, -5.13], "binding_within_the_cluster_lifted_off_and_frozen_eV": 3.71, "binding_of_that_frozen_cluster_to_the_slab_eV": 11.24, "distance_to_its_periodic_image_ang": 8.3, "atoms_from_its_middle_ang": ["Mo 1.36 0.65 -0.07", "Mo 0.00 -1.31 0.14", "Mo -1.36 0.66 -0.07"], "nearest_slab_atoms_ang": ["O -1.69 1.02 -1.93", "O 1.69 1.02 -1.93", "O 2.01 -1.20 0.22", "O -2.01 -1.19 0.21", "O -1.64 2.77 -0.08", "O 1.64 2.77 -0.08", "Mo -1.80 -1.03 -1.83", "Mo 1.80 -1.04 -1.83", "O 0.00 -1.06 -2.51", "Mo 1.82 3.11 -1.80", "Mo -1.82 3.11 -1.81", "O -1.84 -2.96 -1.90", "O 1.84 -2.97 -1.90"]}, "heaped": {"shape": "planar", "raised_atoms": 2, "distances_between_neighbours_ang": [2.4, 2.44, 2.71], "each_atom's_nearest_in_the_slab_ang": ["O 2.02, O 2.03, O 2.03, O 2.07", "O 1.93, O 2.01, O 2.10", "O 1.94, O 1.94, O 2.03"], "heights_over_the_clean_slab's_highest_atom_but_H_ang": [-2.03, 0.02, -0.08], "largest_move_of_a_slab_atom_but_H_ang": 0.5, "bader_charge_e": 4.0, "atoms'_Hirshfeld_moments_muB": [0.0, 0.0, 0.0], "moment_of_the_cell_muB": 0.0, "highest_filled_and_lowest_empty_level_on_the_mesh_from_the_vacuum_eV": [-5.52, -5.23], "binding_within_the_cluster_lifted_off_and_frozen_eV": 3.66, "binding_of_that_frozen_cluster_to_the_slab_eV": 11.61, "distance_to_its_periodic_image_ang": 8.3, "atoms_from_its_middle_ang": ["Mo 0.07 0.04 -1.33", "Mo 1.32 -0.02 0.71", "Mo -1.39 -0.01 0.62"], "nearest_slab_atoms_ang": ["O 1.62 -1.92 0.91", "O -1.91 -1.85 0.95", "O -2.02 1.82 0.69", "O 2.06 0.32 -1.12", "O -0.09 -1.96 -1.57", "O -1.96 0.20 -1.32", "O 0.01 2.10 -1.49", "O 1.74 2.03 0.71", "O -0.08 0.14 -3.66", "Mo 1.83 -1.74 -0.97", "Mo -2.01 -1.89 -0.94", "Mo -2.02 2.40 -1.11", "Mo 1.87 2.48 -1.02", "O 1.77 -1.76 -3.25", "Mo -0.08 1.88 -3.87", "Mo -0.08 -2.02 -3.87", "O 1.77 2.12 -3.20", "O -1.93 -1.82 -3.25"]}}, "lone_adatom": {"binding_against_the_free_atom_eV": {"r²SCAN+rVV10": 4.82, "PBEsol": 5.84, "rev-vdW-DF2": 5.43}, "in_r²SCAN+rVV10": {"each_atom's_nearest_in_the_slab_ang": ["O 1.80, O 1.90, O 1.96"], "heights_over_the_clean_slab's_highest_atom_but_H_ang": [-0.17], "largest_move_of_a_slab_atom_but_H_ang": 1.22, "bader_charge_e": 2.05, "atoms'_Hirshfeld_moments_muB": [0.9], "moment_of_the_cell_muB": 2.0, "highest_filled_and_lowest_empty_level_on_the_mesh_from_the_vacuum_eV": [-6.28, -5.97]}}, "free_atom's_unpaired_electrons": {"r²SCAN+rVV10": 6.0, "PBEsol": 6.0, "rev-vdW-DF2": 6.0, "HSE06+D3(BJ)": 6.0}, "bulk_metal_cohesive_energy_eV": {"r²SCAN+rVV10": 5.99, "PBEsol": 7.12, "rev-vdW-DF2": 6.76}, "clean_slab_in_r²SCAN+rVV10": {"band_edges_from_the_vacuum_on_a_2x2_mesh_through_Gamma_eV": [-8.91, -6.58]}, "other_runs": "Those of the lone adatom, the clean slab and the other references are in this pair's record of two atoms, and each smaller cluster's in its own.", "notes_on_the_results": {"doubts": ["An atom of the heaped cluster of 2 lies 1.5 Å below the slab's highest atom but H, and so in the surface or a hollow of it.", "An atom of the heaped cluster lies 2.0 Å below the slab's highest atom but H, and so in the surface or a hollow of it.", "The lowest cluster of 2 lies at another depth than this size's, by over 1.5 Å. So a binding that counts from such a one includes a change of place, and can be large and of either sign.", "The program questioned the state or energy of the lone adatom in HSE06+D3(BJ) (dispersion_reference_change), the flat cluster of 2 in HSE06+D3(BJ) (dispersion_reference_change, gap_may_close), the heaped cluster of 2 in HSE06+D3(BJ) (dispersion_reference_change) and the clean slab in HSE06+D3(BJ) (dispersion_reference_change)."]}, "run_times": ["relaxations with a learned potential, and not DFT, 4 runs (75 atoms): 1 to 16 s each on one shared H100.", "search for a cluster's structures on the learned potential PET-MAD-S v1.6.0 (75 atoms): 1,401 s on 8 vCPUs (AMD EPYC).", "search for a cluster's structures on the learned potential PET-OMat-S v1.0.0 (75 atoms): 395 s on 8 vCPUs (Intel Xeon).", "r²SCAN+rVV10 points of a first look at a cluster, in the DFT code, 11 runs (75 atoms): 252 to 938 s each on 8 vCPUs (AMD EPYC, AMD EPYC 9755, Intel Xeon).", "r²SCAN+rVV10 points of a first look at a cluster (first steps chosen on PET-OMat-S v1.0.0, corrected to them), in the DFT code, 4 runs (75 atoms): 186 to 370 s each on 8 vCPUs (AMD EPYC, Intel Xeon).", "r²SCAN+rVV10 points of a first look at a cluster (first steps chosen on PET-MAD-S v1.6.0, corrected to them), in the DFT code, 5 runs (75 atoms): 258 to 1,030 s each on 8 vCPUs (AMD EPYC, Intel Xeon).", "r²SCAN+rVV10 points that relax a cluster, in the DFT code, 2 runs (75 atoms): 179 to 1,571 s each on 8 vCPUs (AMD EPYC 9755).", "r²SCAN+rVV10 points that relax a cluster (first steps chosen on PET-MAD-S v1.6.0, corrected to them), in the DFT code, 2 runs (75 atoms): 417 to 1,141 s each on 8 vCPUs (AMD EPYC, Intel Xeon).", "r²SCAN+rVV10 points that relax a cluster (first steps chosen on PET-OMat-S v1.0.0, corrected to them), in the DFT code (75 atoms): 838 s on 8 vCPUs (AMD EPYC).", "r²SCAN+rVV10 points that relax a cluster, with the search for lower states, in the DFT code, 2 runs (75 atoms): 695 to 1,065 s each on 16 vCPUs (Intel Xeon).", "search for a cluster's structures at the lone adatom's depth, on the learned potential PET-MAD-S v1.6.0 (75 atoms): 163 s on 16 vCPUs (AMD EPYC).", "search for a cluster's structures at the lone adatom's depth, on the learned potential PET-OMat-S v1.0.0 (75 atoms): 102 s on 16 vCPUs (Intel Xeon).", "PBEsol points that relax a cluster, with the search for lower states, in the DFT code, 3 runs (75 atoms): 199 to 696 s each on 16 vCPUs (AMD EPYC, AMD EPYC 9755).", "rev-vdW-DF2 points that relax a cluster, with the search for lower states, in the DFT code, 2 runs (75 atoms): 305 to 764 s each on 16 vCPUs (Intel Xeon 6975P-C, Intel Xeon Platinum 8488C).", "r²SCAN+rVV10 single points of a cluster lifted off its slab, with the search for lower states, in the DFT code, 2 runs (3 atoms): 197 to 235 s each on 8 vCPUs (AMD EPYC 9755, Intel Xeon)."]}